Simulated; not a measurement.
{"formula": "BaRu3Ge6", "space_group": "Cmcm", "property": "plasma frequency and Fermi velocity", "method": {"name": "r²SCAN", "program": "The DFT code and BoltzTraP2 26.3.1", "known_error": "In our tests on 28 metals, its plasma frequencies missed the measured ones by 13% in the median and were mostly too high, most of all in the magnets Fe and FeSn, at 1.7 and 2.6 times the measured."}, "notes": ["BoltzTraP2 interpolated the bands from 660 irreducible k-points. The sums over the Fermi surface are at 300 K, without spin–orbit coupling. The plasma frequency is Drude's, unscreened. All electrons are taken to have one mean free path λ, which isn't calculated. Correlations that make electrons heavier are left out."], "structure": {"cell": {"a": 7.54, "b": 24.705, "c": 4.25}, "sites": [["Ba", "4c", 0, 0.0906, 0.25], ["Ru", "4c", 0, 0.5388, 0.25], ["Ru", "8g", 0.1948, 0.7136, 0.25], ["Ge", "4c", 0, 0.2526, 0.25], ["Ge", "4c", 0, 0.6353, 0.25], ["Ge", "8g", 0.1796, 0.8184, 0.25], ["Ge", "8g", 0.1831, 0.4526, 0.25]], "relaxed_in": "r²SCAN", "starting_structure": "a guess, made by putting other elements into another crystal's structure, and relaxing or resizing it with learned potentials"}, "values": {"plasma_frequency_eV": 2.57, "rms_fermi_velocity_1e5_m_per_s": 3.75, "resistivity_times_mean_free_path_1e-16_ohm_m2": 33.8, "lowest_plasma_frequency_eV": 0.62, "highest_plasma_frequency_eV": 3.63, "resistivity_times_mean_free_path_along_best_axis_1e-16_ohm_m2": 16.6, "resistivity_times_mean_free_path_along_worst_axis_1e-16_ohm_m2": 466}, "ground_state": {"method": "r²SCAN", "program": "dft", "energy_above_hull_meV_per_atom": 84, "magnetic_order": "none"}, "notes_on_the_results": {"notes": ["The plasma frequency is 3.63 eV along c, 2.52 along a and 0.62 along b, with a root mean square of 2.57. On their own k-mesh, these sums have 0.36 states per eV and atom at the Fermi level.", "The resistivity times λ is 16.6 × 10⁻¹⁶ Ω m² along c, 38.0 along a and 466 along b, with a harmonic mean of 33.8."]}, "run_times": {"this_property": ["r²SCAN single point with band energies, 7 runs (20 atoms, 112 k-points): from 13 s (bands at 45 k-points) to 2.2 min (bands at 660 k-points) on 16 vCPUs, summing to 8.8 min.", "BoltzTraP2, band interpolation and Boltzmann transport, 4 runs (20 atoms, 9 bands): from 4 s (45 irreducible k-points) to 7 s (660 irreducible k-points) on 4 vCPUs (AMD EPYC), summing to 20 s.", "Together these used 2.4 vCPU-hours."]}}